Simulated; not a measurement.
{"series": "Selective deposition: Si(OH)(OtBu)₃ [tris(tert-butoxy)(hydroxy)silane] on a layer of each inhibitor on bare Mo(110)", "what_changes": "the inhibitor", "about": "These values are gathered from the members' own records, and the series may have further members that aren't given here. A pair of members is compared in the methods that have both. The methods disagree on it if two put it in opposite orders, each by more than any stated margin, and it's otherwise too close to tell if one is within that margin. Signs are counted likewise. A percentage is null where the mean size is within the margin. Agreement between methods doesn't show that they're right.", "quantities": [{"quantity": "the whole precursor's adsorption energy on the full layer, in eV", "methods_and_checks": ["Plane-wave PAW DFT on slabs in the DFT code. Learned potentials proposed the structures, r²SCAN+rVV10 converged them, and any other method is a single point on those. Energies have no zero-point terms. Each member has the fastest of its searched reactions, by transition-state theory at 250 °C and 10 Pa, so the sort can change along the series. A product can fall back until its by-product leaves, or until a further step uses it up, which is assumed to take a second. An H atom that splits off an arriving molecule on a metal is assumed not to return. The layer is one packing in a small periodic cell, on an ideal slab, and a missing molecule repeats in every cell. A real layer has a range of gaps, and boundaries and dirt, and can spread aside to make room. A co-reactant can also change it, as by hydrolysing a silane's remaining ligands. So these numbers don't say whether a real film grows. No barrier in a layer has been checked against a measurement. Forty cases on layers were searched again, from another seed and with twice the effort. In r²SCAN+rVV10, 76 bound states moved by 0.06 eV on average (5% of the binding), and three were lower by 0.2 to 0.9 eV. 126 reactions' tops moved by 0.15 eV (13% of their mean distance from the gas's level): 12 were lower by 0.2 to 1.3 eV, and 14 higher by 0.2 to 1.0. So the fastest rate at 250 °C moved over a hundredfold on 17 of 75 faces. Both searches share their potentials and their rules for sites, and can miss the same path. These are calculated steps on ideal slabs, and no forecast of whether or where a film grows, even where the methods agree. A rule that we built on such steps called 22 of 50 published cases of selective deposition rightly (44%), where always saying “no selectivity” gets 25."], "members": [{"member": "aniline", "r²SCAN+rVV10": -1.01, "rev-vdW-DF2": -0.84, "optB88-vdW": -1.17}]}, {"quantity": "the energy of the fastest reaction's top on the full layer, from the reactants, in eV", "methods_and_checks": ["Plane-wave PAW DFT on slabs in the DFT code. Learned potentials proposed the structures, r²SCAN+rVV10 converged them, and any other method is a single point on those. Energies have no zero-point terms. Each member has the fastest of its searched reactions, by transition-state theory at 250 °C and 10 Pa, so the sort can change along the series. A product can fall back until its by-product leaves, or until a further step uses it up, which is assumed to take a second. An H atom that splits off an arriving molecule on a metal is assumed not to return. The layer is one packing in a small periodic cell, on an ideal slab, and a missing molecule repeats in every cell. A real layer has a range of gaps, and boundaries and dirt, and can spread aside to make room. A co-reactant can also change it, as by hydrolysing a silane's remaining ligands. So these numbers don't say whether a real film grows. No barrier in a layer has been checked against a measurement. Forty cases on layers were searched again, from another seed and with twice the effort. In r²SCAN+rVV10, 76 bound states moved by 0.06 eV on average (5% of the binding), and three were lower by 0.2 to 0.9 eV. 126 reactions' tops moved by 0.15 eV (13% of their mean distance from the gas's level): 12 were lower by 0.2 to 1.3 eV, and 14 higher by 0.2 to 1.0. So the fastest rate at 250 °C moved over a hundredfold on 17 of 75 faces. Both searches share their potentials and their rules for sites, and can miss the same path. These are calculated steps on ideal slabs, and no forecast of whether or where a film grows, even where the methods agree. A rule that we built on such steps called 22 of 50 published cases of selective deposition rightly (44%), where always saying “no selectivity” gets 25."], "members": [{"member": "aniline", "note": "[C₆H₆N]* + Si(OH)(OtBu)₃ → OH* + [C₆H₆N]Si(OtBu)₃*, where the inhibitor's group is in square brackets.", "r²SCAN+rVV10": 1.56, "rev-vdW-DF2": 1.71, "optB88-vdW": 1.37}]}, {"quantity": "the whole precursor's adsorption energy on the layer with one molecule missing, in eV", "methods_and_checks": ["Plane-wave PAW DFT on slabs in the DFT code. Learned potentials proposed the structures, r²SCAN+rVV10 converged them, and any other method is a single point on those. Energies have no zero-point terms. Each member has the fastest of its searched reactions, by transition-state theory at 250 °C and 10 Pa, so the sort can change along the series. A product can fall back until its by-product leaves, or until a further step uses it up, which is assumed to take a second. An H atom that splits off an arriving molecule on a metal is assumed not to return. The layer is one packing in a small periodic cell, on an ideal slab, and a missing molecule repeats in every cell. A real layer has a range of gaps, and boundaries and dirt, and can spread aside to make room. A co-reactant can also change it, as by hydrolysing a silane's remaining ligands. So these numbers don't say whether a real film grows. No barrier in a layer has been checked against a measurement. Forty cases on layers were searched again, from another seed and with twice the effort. In r²SCAN+rVV10, 76 bound states moved by 0.06 eV on average (5% of the binding), and three were lower by 0.2 to 0.9 eV. 126 reactions' tops moved by 0.15 eV (13% of their mean distance from the gas's level): 12 were lower by 0.2 to 1.3 eV, and 14 higher by 0.2 to 1.0. So the fastest rate at 250 °C moved over a hundredfold on 17 of 75 faces. Both searches share their potentials and their rules for sites, and can miss the same path. These are calculated steps on ideal slabs, and no forecast of whether or where a film grows, even where the methods agree. A rule that we built on such steps called 22 of 50 published cases of selective deposition rightly (44%), where always saying “no selectivity” gets 25."], "members": [{"member": "aniline", "r²SCAN+rVV10": -1.45, "rev-vdW-DF2": -1.23, "optB88-vdW": -1.58}]}, {"quantity": "the energy of the fastest reaction's top on the layer with one molecule missing, from the reactants, in eV", "methods_and_checks": ["Plane-wave PAW DFT on slabs in the DFT code. Learned potentials proposed the structures, r²SCAN+rVV10 converged them, and any other method is a single point on those. Energies have no zero-point terms. Each member has the fastest of its searched reactions, by transition-state theory at 250 °C and 10 Pa, so the sort can change along the series. A product can fall back until its by-product leaves, or until a further step uses it up, which is assumed to take a second. An H atom that splits off an arriving molecule on a metal is assumed not to return. The layer is one packing in a small periodic cell, on an ideal slab, and a missing molecule repeats in every cell. A real layer has a range of gaps, and boundaries and dirt, and can spread aside to make room. A co-reactant can also change it, as by hydrolysing a silane's remaining ligands. So these numbers don't say whether a real film grows. No barrier in a layer has been checked against a measurement. Forty cases on layers were searched again, from another seed and with twice the effort. In r²SCAN+rVV10, 76 bound states moved by 0.06 eV on average (5% of the binding), and three were lower by 0.2 to 0.9 eV. 126 reactions' tops moved by 0.15 eV (13% of their mean distance from the gas's level): 12 were lower by 0.2 to 1.3 eV, and 14 higher by 0.2 to 1.0. So the fastest rate at 250 °C moved over a hundredfold on 17 of 75 faces. Both searches share their potentials and their rules for sites, and can miss the same path. These are calculated steps on ideal slabs, and no forecast of whether or where a film grows, even where the methods agree. A rule that we built on such steps called 22 of 50 published cases of selective deposition rightly (44%), where always saying “no selectivity” gets 25."], "members": [{"member": "aniline", "note": "[C₆H₆N]* + Si(OH)(OtBu)₃ → OH* + [C₆H₆N]Si(OtBu)₃*, where the inhibitor's group is in square brackets.", "r²SCAN+rVV10": 0.02, "rev-vdW-DF2": 0.22, "optB88-vdW": -0.13}]}]}